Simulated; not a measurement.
{"property": "local vibrational modes of a defect", "host": "bixbyite In₂O₃", "formula": "In2O3", "defect": "Ga on a site of In paired with an interstitial H", "symbol": "Ga_In–H_i", "charge": "+1", "space_group_of_the_host": "Ia-3", "series": ["Local modes of an interstitial H paired with another defect, in bixbyite In₂O₃", "Local modes of Ga_In–H_i in bixbyite In₂O₃, by charge", "Local modes of Ga_In–H_i(+1) across hosts"], "method": "Every value is calculated by DFT, and not measured, in the plane-wave PAW program VASP 6.6.1, and is in the meta-GGA r²SCAN unless it's under another method's name. The cell has 80 sites, on the lattice of r²SCAN in our DFT code, with one mean-value k-point, a cutoff of 500 eV and the PAW files Ga_d_GW, H_GW, In_d and O_GW_new. Its charge has a uniform background, and its forces no correction for that. Each run began with a rough one in PBEsol, from neutral atoms, whose mismatch in charge can set off a BRMIX warning there. The form and spin that it starts from were the lowest at this charge in HSE06, in a search of many sites, shapes and spins in our DFT code, on an earlier build, in which this charge is stable for some Fermi levels. That leaves out states whose carrier spreads into the host's bands. Such a search misses a lower form in about 4% of cases. r²SCAN relaxed that start, and moved the light atom (H#1) by ±0.02 Å along three axes. The other force constants began as the perfect supercell's in r²SCAN, with guessed springs for new bonds. Those that a local mode needs were then calculated, by further moves along it, until at least 95% of it lay along calculated moves. That analysis is by our own code. To compare methods, the screened hybrid HSE06 and the GGAs PBEsol and RPBE were each set to relax the defect in that cell, and to move it there along the highest of those modes, up to three (only the highest of a degenerate set), allowing for a small change in their shape. All keep that one lattice. Each method's own would change its values. A stretch's anharmonic levels solve Schrödinger's equation on r²SCAN's curve along that mode alone. That leaves out its coupling to bends, rotation and the neighbours' own motion, which matters most for H between two atoms or in a strong hydrogen bond. There is no dispersion term, spin–orbit coupling, temperature or zero-point expansion of the lattice.", "lab_check": "For modes of H, r²SCAN passed a check against 43 measured lines, mostly stretches, in Si, Ge, III–V and II–VI compounds and oxides. Taking the anharmonic fundamental where one is given, it was 3.3% off on average and 12% at worst, and its changes between defects in one host were 15% off, with the right sign in all 61 that were over 3%. Ten of those stretches have only a harmonic value, which was 5% too high on average. With the same anharmonic shifts, HSE06 was about 4% off (mostly too high), PBEsol 6% (mostly too low) and RPBE 3%. Over both H and heavier atoms, 45 isotope shifts were 4.6% off. Most of the measured lines were read in abstracts, reviews and tables, and no mode in a gap of the host's bands was among them.", "known_error": "In 95 defects in oxides, nitrides and other crystals with wide gaps, a cell of about twice this size changed local modes by 0.5% on average and 2.6% at most, but for one that relaxed otherwise. A 2×2×2 k-mesh changed those of about 120 defects by 0.2% on average and 3% at most. Harder PAW files at 950 eV changed 115 defects' modes by 0.5% on average and 7% at most. Moving every atom changed three defects' by at most 0.2%. A mode near a band's edge can count as local in one cell and not in another, and one can be missed if it's weakly localised, above all in a gap, or if it lies mostly on a displaced neighbour. Under 1,000 cm⁻¹ HSE06's values, which come from its forces, are now and then rough. ", "definitions": "A local mode here lies outside the perfect crystal's phonon bands (over 1% above their top, or in a gap and 2.5% clear of them), and has at least 30% of its kinetic energy on the light atoms and their neighbours. The defect's other atoms may have modes of their own, which are given apart, and only where they were calculated and lie over 2% above the bands. The point group is that of the atoms within about 3 Å of the defect, to 0.05 Å. Modes that it makes degenerate are given as one, at their mean, since the cell's shape and its k-points can split them, and can lower the point group too. Wavenumbers are harmonic unless they're called anharmonic, and are for each element's commonest isotope. Whether a mode shows in infrared absorption or Raman scattering isn't calculated. A light atom's force constants and own wavenumbers are with every other atom held, along its three principal axes, and aren't lines of a spectrum. Its quartiles are those of the wavenumbers among which its kinetic energy along that axis is shared once all atoms move. Inside the host's bands these are rough, since they rest mostly on the perfect crystal's force constants, and are no sharp lines. A small v is a vacancy.", "notes": ["The perfect host's force constants were calculated with the PAW file In_d_GW in place of In_d."], "structure_in_r²SCAN": {"shape": "One H lies between the sites, with 1 O at 0.98 Å. One Ga lies on a 6-fold site of In, with 5 O at 1.89 to 2.09 Å. Those two atoms are 3.86 Å apart.", "point_group": "C1", "atoms_Å": {"H#1": "0.000 0.000 0.000", "O#2": "-0.669 0.403 -0.598", "Ga#3": "-2.524 1.933 -2.193", "O#4": "1.259 0.629 1.085"}, "largest_force_left_eV/Å": 0.007}, "electrons_in_r²SCAN": {"net_spin_μB": 0, "least_gap_within_one_spin_at_the_k_point_eV": 2.56, "energies_of_other_net_spins_above_it_unrelaxed_eV": {"2 μB": 2.54}}, "top_of_the_host's_phonon_bands_in_r²SCAN": "628 cm⁻¹, from the force constants of a perfect cell of 160 sites. Those lack the long-range field of the longest longitudinal optical waves, which may lie higher, or in a gap. Without that field a gap among the optical bands can also close, and a mode in it then isn't listed.", "local_modes": [{"r²SCAN_wavenumber_cm⁻¹": 3375, "degeneracy": 1, "lies": "437% above the host's phonon bands", "motion": "It mainly stretches O#2–H#1.", "shares_of_its_kinetic_energy": {"H#1": 0.94, "O#2": 0.06}, "moves_for_a_longest_of_1": {"H#1": "0.66 -0.46 0.59", "O#2": "-0.04 0.03 -0.04"}, "changes_of_bonds_with_those_moves": {"H#1–O#2": 1.06}, "direction_of_H#1's_move": "8° from a ⟨111⟩ direction", "isotopes_in_r²SCAN": [{"change": "D in place of H at H#1", "wavenumber_cm⁻¹": 2456, "shift_cm⁻¹": -919.2, "ratio_of_H's_to_D's": 1.374}, {"change": "¹⁸O in place of ¹⁶O at O#2", "wavenumber_cm⁻¹": 3364, "shift_cm⁻¹": -10.8}], "anharmonic_in_r²SCAN": {"fundamental_cm⁻¹": "not given, as the stretch pulls on the neighbours too hard for one coordinate to describe it, which makes its harmonic value rough too", "change_in_O#2–H#1_in_Å_and_energy_in_eV": ["-0.261 2.881", "-0.130 0.481", "0.000 0.000", "0.130 0.246", "0.261 0.725", "0.391 1.221", "0.522 1.654"]}, "by_method_cm⁻¹": {"r²SCAN": 3375, "HSE06": 3460, "PBEsol": 3121, "RPBE": 3267}, "methods'_range_as_%_of_their_mean": 10.3}, {"r²SCAN_wavenumber_cm⁻¹": 1022, "degeneracy": 1, "lies": "63% above the host's phonon bands", "motion": "H#1 moves across its bond to O#2: a bend, or wag.", "shares_of_its_kinetic_energy": {"H#1": 0.95, "O#2": 0.03}, "moves_for_a_longest_of_1": {"H#1": "0.28 0.89 0.35"}, "direction_of_H#1's_move": "27° from a ⟨100⟩ direction", "isotopes_in_r²SCAN": [{"change": "D in place of H at H#1", "wavenumber_cm⁻¹": 747, "shift_cm⁻¹": -274.7, "ratio_of_H's_to_D's": 1.368}, {"change": "¹⁸O in place of ¹⁶O at O#2", "wavenumber_cm⁻¹": 1020, "shift_cm⁻¹": -1.5}], "by_method_cm⁻¹": {"r²SCAN": 1022, "HSE06": 1024, "PBEsol": 1002, "RPBE": 999}, "methods'_range_as_%_of_their_mean": 2.4}, {"r²SCAN_wavenumber_cm⁻¹": 908, "degeneracy": 1, "lies": "45% above the host's phonon bands", "motion": "H#1 moves across its bond to O#2: a bend, or wag.", "shares_of_its_kinetic_energy": {"H#1": 0.94, "O#2": 0.04}, "moves_for_a_longest_of_1": {"H#1": "0.69 0.07 -0.72", "O#2": "-0.04 0.00 0.04"}, "direction_of_H#1's_move": "4° from a ⟨110⟩ direction", "isotopes_in_r²SCAN": [{"change": "D in place of H at H#1", "wavenumber_cm⁻¹": 665, "shift_cm⁻¹": -242.9, "ratio_of_H's_to_D's": 1.365}, {"change": "¹⁸O in place of ¹⁶O at O#2", "wavenumber_cm⁻¹": 906, "shift_cm⁻¹": -2.0}], "by_method_cm⁻¹": {"r²SCAN": 908, "HSE06": 934, "PBEsol": 914, "RPBE": 898}, "methods'_range_as_%_of_their_mean": 3.9}, {"r²SCAN_wavenumber_cm⁻¹": 278, "degeneracy": 1, "lies": "in the gap between the host's phonon bands, from 259 to 290 cm⁻¹", "motion": "It's mostly a motion of other atoms, with under a tenth of its kinetic energy on H#1.", "shares_of_its_kinetic_energy": {"O#2": 0.35, "O#4": 0.2}, "moves_for_a_longest_of_1": {"H#1": "-0.65 0.46 -0.50", "O#2": "-0.71 0.43 -0.55", "O#4": "-0.56 -0.37 -0.36"}}], "light_atoms_in_r²SCAN": [{"atom": "H#1", "neighbours_Å": {"O#2": 0.983}, "nearest_N_O_or_F_that_it_faces": "O#4, at 1.78 Å from it and 2.57 Å from O#2, with an angle of 135° at the H", "principal_axes": [{"axis": "-0.66 0.47 -0.59", "force_constant_eV/Å²": 39.8, "own_wavenumber_cm⁻¹": 3277, "quartiles_cm⁻¹": [3370, 3370, 3370]}, {"axis": "0.30 0.88 0.37", "force_constant_eV/Å²": 3.72, "own_wavenumber_cm⁻¹": 1002, "quartiles_cm⁻¹": [1020, 1020, 1020]}, {"axis": "0.69 0.07 -0.72", "force_constant_eV/Å²": 2.91, "own_wavenumber_cm⁻¹": 886, "quartiles_cm⁻¹": [910, 910, 910]}], "harmonic_zero_point_energy_saved_by_D_meV": 91}], "bonds_by_method_Å": {"H#1–O#2": {"r²SCAN": 0.983, "HSE06": 0.979, "PBEsol": 1.005, "RPBE": 0.992}, "H#1···O#4": {"r²SCAN": 1.777, "HSE06": 1.768, "PBEsol": 1.715, "RPBE": 1.752}}, "host_crystal": {"primitive_cell_Å": ["5.0785 5.0785 5.0785", "5.0785 -5.0785 -5.0785", "-5.0785 5.0785 -5.0785"], "supercell_matrices": {"80 sites": [[1, 0, 1], [0, 1, 1], [-1, -1, 0]]}}, "run_times": ["r²SCAN relaxation, force constants and local modes, in VASP, in the small cell (81 atoms): 3,901 s on 16 vCPUs (AMD EPYC).", "HSE06 relaxation and displacements, in VASP, in the small cell (81 atoms): 2,205 s on 32 vCPUs (AMD EPYC).", "PBEsol relaxation and displacements, in VASP, in the small cell (81 atoms): 757 s on 16 vCPUs (AMD EPYC).", "RPBE relaxation and displacements, in VASP, in the small cell (81 atoms): 552 s on 16 vCPUs (AMD EPYC).", "r²SCAN single point at another spin, in VASP, in the small cell (81 atoms): 331 s on 16 vCPUs (AMD EPYC)."]}